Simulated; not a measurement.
{"film": "amorphous InGaZnO₄ of low density (5.24 g/cm³)", "defect": "one F in place of an O", "series": "F atoms in place of O in amorphous InGaZnO₄ of low density (5.24 g/cm³), from site to site", "method": "Plane-wave PAW DFT in our DFT code, at the one k-point (¼, ¼, ¼) and at the film's own fixed lattice. r²SCAN found the structures, with the middle of a smooth cutoff at 330 eV in the searches and then at 540 eV. HSE06, DD-PBE0 and HISS are single points at those structures, at 510 eV. DD-PBE0 has 1/ε∞ = 0.307 of exact exchange, by the film's calculated ε∞, and HISS is a double range-separated hybrid. An even number of electrons was relaxed without spin, and then tested for a lower magnetic state in r²SCAN, but not in the hybrids. \"HSE06, relaxed\" is no single point, but has each structure converged again in HSE06. At each charge DFT relaxed starting structures about the site. Where a first round of those gave a form of the wanted sort, with an even number of electrons, a learned potential proposed more. The lowest form of that sort was taken, which needn't be the lowest in the cell. Where hops were searched, it then settled, step by step, into any lower minimum that it reaches with its charge kept, either over less than 0.2 eV or, if that minimum is no hop away, by a way no higher than its lowest hop. The film wasn't annealed about it. At +1 it's the ion F⁻ at the chosen O's site, or within 2.5 Å of it. At −1, r²SCAN searched for a form that traps two further electrons on metals, of which one lies within 4.2 Å of that site or of the ion. Where there is none, or the level (+1/−1) lies over the conduction edge, it's a shallow donor as far as this search shows, and any such trap is at most metastable. Its starts had the ion at or beside its site, so that form and level are for an ion that has had no time to diffuse away. Parting into a neutral vacancy and a distant ion is often lower, and is estimated apart, where both were calculated. That adds the vacancy's formation energy to that of the added ion that is its cell's lowest in r²SCAN, with no interaction or barrier. Charge 0 wasn't searched, since all three traps of one electron that we tested gave it to the band in a larger cell. A hop moves the defect by over 1.5 Å, or changes which anions are bonded to each other. It keeps its charge all the way, and in r²SCAN has a barrier back of at least 0.15 eV. Ways on which the charge leaves for a band weren't aimed at, and don't count. A move of under 2.5 Å counts only if the ion both loses a metal and gains one. Changing places with an O was hardly searched. A hop may only cross the void that it's in, and leaving that can take several times as much, so the lowest doesn't show how mobile it is. Its hops were aimed at places between the film's atoms. Most leave its own site vacant, though an O may move in. Those by way of a second vacancy, which may be far lower, weren't searched. A hop's barrier is r²SCAN's highest saddle over the start, with no zero-point energy or correction for images. Where it has several, those within 0.1 eV of that one were tested too, and some lower ones, as where its prefactor is large. Its rate adds the waiting time over any of them that lengthens the wait by a quarter or more in some method. An untested one may still be the slowest. A rate is along that one way, and counts no time in any minimum but the start. A hop's end may fall further. A single hop may be undone, so these aren't the activation energies of diffusion. Climbing-image nudged elastic bands (NEBs) ran towards the likeliest neighbouring minima. A saddle was sought at each hump, and any that converged was relaxed down both sides, until saddles, or NEBs with no hump, joined the two ends, or a few rounds had run. The lowest hops found are given, with each sort of end in turn. Rates are from harmonic transition-state theory with quantum modes and no thermal expansion, times Skodje and Truhlar's tunnelling factor for a parabolic barrier. A prefactor is one saddle's rate divided by exp(−barrier/kT), so it includes the zero-point energy, which the barrier leaves out. Every method's rate has r²SCAN's prefactor, in which any other mode within 15 cm⁻¹ of zero counts as 15. The modes are the whole cell's, at the lower cutoff. Structures and charges are r²SCAN's. A way that was still unjoined after a few rounds of NEBs was dropped, unless those put it under every joined hop, in which case more were run. In, Ga and Zn count as bonded to O, F or N within 2.65, 2.35 and 2.5 Å, and to Cl within 0.35 more. Two anions are bonded within 2.1 Å, or 2.3 with Cl. A metal's count of O leaves out an added O₂. Its bond to O is broken or made if it passes that length by 0.15 Å on both sides.", "film's_making": "The film is modelled by 8 cubic, periodic and stoichiometric cells of 168 atoms, with no surface and no hydrogen of their own. A learned potential cooled each from a melt, at 10 K/ps from 1,900 to 700 K, in a swollen box that it then released, which left it less dense, with wider voids. r²SCAN relaxed the cells to zero pressure, though a cube keeps a shear stress of about 1 GPa, and aged them: it put a vacancy (neutral, and +2) or a proton at each O, or a hydride beside each metal atom, relaxed, undid that and relaxed again, and kept any form that was over 0.04 eV lower with no O–O or metal–metal bond. A wider search can still find lower ones. A sputtered or ALD film isn't made so, and its structure may differ.", "known_errors": "At 14 sites of seven such defects in two compositions, r²SCAN's search was repeated with about twice the starts and paths. Two, of F and Cl in an O's place, found lower starts and hadn't ended. Of the others' 14 lowest barriers, eight stayed within 0.05 eV, and six fell, by 3 to 23%, so a lower hop is often missed. Converged again in cells four times as large, in r²SCAN at the lower cutoff, 13 barriers moved by 0.06 eV (root mean square; 4% of their mean), and one of them by about 20%. Another, which moves 26 atoms, didn't converge there. At the same structures, 94 r²SCAN barriers, none of them O₂'s, differed in VASP by 0.05 eV (root mean square; 4% of their mean), and the oxide ion's by 9%. Against the RPA at the same structures, 131 barriers of F, Cl, N₂ and the oxide ion differed by 8% in r²SCAN, 4% in HSE06, 5% in DD-PBE0 and 14% in HISS (root mean squares, over their mean of 1.3 eV). These defects' prefactors weren't tested, and nor was the harmonic approximation.", "lab_check": "We know of no measured barrier or rate that is surely this defect's, so these values are unchecked.", "cell": {"atoms": "In24 Ga24 Zn24 O96", "side_Å": 13.34, "film's_density_g/cm³": 5.24}, "site": "cell 8, site 117 (InZn2), an O that was chosen at random, apart from its cell's others", "charges": [{"charge": "+1", "start": {"it_is": "a fluoride ion", "its_anions": [{"atom": "F", "its_metals_(and_how_many_O_each_has)": "Zn at 2.00 Å (3 O), In at 2.18 Å (5 O), Zn at 2.34 Å (3 O)", "Bader_charge_e": -0.78}]}, "search": "18 relaxations at neighbouring places, 11 NEBs and 12 saddles, some of which may be the same", "hops": [{"hop": "F moves to another place", "its_move_Å": 3.56, "its_metals": {"kept": "Zn", "lost": "InZn", "gained": "InZn"}, "from_its_site_at_the_start_and_the_end_Å": [0.2, 3.7], "an_O_ends_within_1_Å_of_where_it_was": false, "saddles_on_the_way": 1, "film's_change": {"furthest_move": "F by 3.56 Å", "move_over_0.5_Å": "1 F and 2 O", "bonds_made": "1 Ga–O and 1 Zn–O"}, "saddle": {"its_unstable_mode_moves_most": "F", "its_anions": [{"atom": "F", "its_metals_(and_how_many_O_each_has)": "Zn at 1.95 Å (3 O)", "Bader_charge_e": -0.8}], "atoms_within_3.5_Å_of_the_moving_F_xyz": "F 0.00 0.00 0.00; Zn 0.10 0.99 1.67; Zn -2.65 -0.22 0.41; In -0.85 -2.26 -1.21; O -1.71 -2.00 0.61; O -1.89 0.44 2.07; O 1.85 1.77 1.22; O 0.57 -1.67 -2.56; O -2.86 1.06 -1.15; O 0.00 2.76 -1.87; In 1.48 3.03 -0.42; Zn -1.79 2.72 -1.06", "imaginary_wavenumber_cm⁻¹": 58}, "end": {"it_is": "a fluoride ion", "its_anions": [{"atom": "F", "its_metals_(and_how_many_O_each_has)": "Zn at 1.99 Å (3 O), Zn at 2.21 Å (4 O), In at 2.41 Å (5 O)", "Bader_charge_e": -0.8}]}, "end_over_the_start_eV": {"r²SCAN": 1.12, "HSE06": 1.23, "DD-PBE0": 1.26, "HISS": 1.43, "HSE06, relaxed": 1.23}, "barrier_eV": {"r²SCAN": 1.37, "HSE06": 1.44, "DD-PBE0": 1.49, "HISS": 1.62, "HSE06, relaxed": 1.44}, "barrier's_range_across_methods": {"eV": 0.26, "percent_of_their_mean": 17}, "zero-point_change_eV": -0.03, "rates": {"100 °C": {"prefactor_THz": 3.7, "log10_of_the_rate_per_second": {"r²SCAN": -5.9, "HSE06": -6.9, "DD-PBE0": -7.6, "HISS": -9.4, "HSE06, relaxed": -6.9}, "range_in_decades": 3.5}, "250 °C": {"prefactor_THz": 3.3, "log10_of_the_rate_per_second": {"r²SCAN": -0.7, "HSE06": -1.4, "DD-PBE0": -1.8, "HISS": -3.1, "HSE06, relaxed": -1.4}, "range_in_decades": 2.5}, "400 °C": {"prefactor_THz": 3.1, "log10_of_the_rate_per_second": {"r²SCAN": 2.3, "HSE06": 1.7, "DD-PBE0": 1.3, "HISS": 0.3, "HSE06, relaxed": 1.7}, "range_in_decades": 1.9}}}], "barriers_of_the_other_hops_that_were_found,_in_r²SCAN_at_the_lower_cutoff_eV": [1.69, 2.24]}], "note_on_the_runs": "A run of rough relaxations has up to four, with the time of all and the steps of the longest.", "run_times": ["rough r²SCAN relaxations of a search, in our DFT code, 5 runs (168 atoms): 553 to 1,527 s each on 4 vCPUs (AMD EPYC, Intel Xeon).", "rough r²SCAN bands, with their saddles and descents, in our DFT code, 11 runs (168 atoms): 517 to 3,604 s each on 4 vCPUs (AMD EPYC, Intel Xeon).", "r²SCAN saddle search and single point, in our DFT code (168 atoms): 379 s on 8 vCPUs (Intel Xeon).", "single points in HSE06, DD-PBE0, HISS, with the search for lower states, in our DFT code, 2 runs (168 atoms): 45 to 60 s each on one H100.", "HSE06 saddle search and single point, in our DFT code (168 atoms): 35 s on one H100.", "r²SCAN relaxation and single point, in our DFT code (168 atoms): 307 s on 8 vCPUs (AMD EPYC).", "HSE06 relaxation and single point, in our DFT code (168 atoms): 25 s on one H100.", "the whole cell's rough r²SCAN force constants, by finite differences, in our DFT code, 2 runs (168 atoms): 226 to 230 s each on one H100."]}